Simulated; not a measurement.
{"material": "amorphous Si₇₇Sr₁₄Mg₉ oxynitride with 14% N", "family": "silicate, aluminate and oxynitride glasses", "design": {"Al": 0, "Mg": 9, "Sr": 14, "La": 0, "Y": 0, "Sc": 0, "Ta": 0, "Ti": 0, "nitrogen": 14}, "nominal_atomic_percent": {"Si": 29.01, "Sr": 5.28, "Mg": 3.39, "O": 53.6, "N": 8.72}, "method": "One small cell of this glass, which a learned potential quenched from the melt. r²SCAN in the DFT code relaxed the atoms without spin, in a cell whose volume the potential had set, and HSE06 was run on the result. A gap lies between a cell's highest filled and lowest empty levels at Γ, so tail and defect states count. The formation energy is from the elements' crystals and O₂ and N₂ molecules, with no correction. The quench is many orders of magnitude faster than any real melt's, and the glass has no hydrogen or pores, so a deposited film may be denser or lighter. This composition may crystallise, unmix or lose nitrogen when it is really melted.", "check_against_measurements": "None of these values has been checked against measurements.", "atoms_in_the_cell": {"Mg": 3, "N": 8, "O": 43, "Si": 24, "Sr": 4}, "shows_crystalline_order": false, "formation_energy_ev_per_atom": -2.646, "r2scan_gap_ev": 4.385, "hse06_gap_ev": 5.359, "relaxation": {"converged": true, "steps": 6, "energy_change_ev": -0.109, "largest_force_left_ev_per_angstrom": 0.039}, "structure_from_the_learned_potential": {"cubic_cell_side_angstrom": 10.454, "positions_angstrom": {"Mg": [[1.337, 9.596, 5.792], [7.923, 8.116, 10.125], [9.393, 0.987, 6.326]], "N": [[8.629, 5.022, 10.359], [1.137, 2.805, 8.705], [7.697, 4.056, 1.958], [6.72, 3.348, 4.553], [5.919, 2.361, 7.121], [7.704, 10.157, 0.277], [3.697, 2.601, 2.727], [7.201, 2.469, 9.995]], "O": [[10.11, 0.03, 4.621], [6.076, 1.168, 1.86], [5.34, 1.103, 4.407], [1.883, 1.869, 0.727], [7.616, 0.824, 5.474], [4.777, 4.969, 3.293], [0.905, 0.781, 6.835], [3.457, 9.168, 10.367], [1.915, 5.189, 7.032], [1.886, 5.156, 9.613], [9.86, 2.799, 0.576], [6.734, 6.762, 0.662], [3.107, 2.387, 6.894], [3.307, 9.552, 5.624], [4.088, 6.501, 9.773], [0.262, 6.718, 3.798], [2.554, 6.486, 4.773], [6.256, 5.985, 5.16], [8.657, 6.614, 2.288], [1.164, 7.824, 6.724], [4.683, 9.38, 7.988], [8.066, 6.946, 8.527], [9.71, 0.206, 2.047], [8.246, 7.524, 4.7], [2.128, 4.818, 2.856], [5.87, 8.339, 6.035], [10.057, 5.1, 8.124], [5.209, 0.667, 9.855], [7.423, 4.436, 8.071], [6.062, 8.183, 3.428], [10.405, 0.571, 9.951], [1.249, 1.55, 3.208], [9.116, 2.289, 3.57], [3.714, 7.221, 6.88], [2.767, 0.612, 8.736], [2.271, 7.286, 2.114], [4.54, 4.294, 5.936], [3.559, 0.251, 2.408], [3.839, 4.395, 0.823], [9.784, 8.602, 0.221], [8.9, 4.891, 4.254], [8.634, 2.109, 7.666], [4.254, 4.108, 8.606]], "Si": [[7.799, 5.698, 1.247], [6.562, 7.525, 4.781], [6.577, 0.964, 0.223], [7.3, 2.748, 8.206], [2.221, 6.686, 6.356], [3.539, 5.017, 9.822], [9.148, 6.439, 3.818], [0.59, 2.057, 10.187], [1.796, 6.376, 3.335], [9.401, 10.154, 0.473], [1.955, 1.592, 7.733], [1.096, 4.51, 8.301], [4.782, 1.298, 2.888], [4.314, 8.751, 6.527], [10.203, 1.046, 3.381], [8.349, 3.418, 0.461], [3.59, 4.24, 2.422], [8.121, 3.622, 3.567], [4.012, 10.167, 9.272], [4.436, 3.242, 7.19], [8.59, 5.441, 8.728], [6.417, 1.868, 5.468], [5.549, 4.602, 4.696], [2.482, 1.517, 2.177]], "Sr": [[7.604, 10.035, 3.38], [4.59, 7.776, 1.538], [5.717, 6.383, 7.968], [1.568, 7.74, 10.23]]}}, "structure_relaxed_by_dft": {"cubic_cell_side_angstrom": 10.454, "positions_angstrom": {"Mg": [[1.384, 9.604, 5.777], [7.907, 8.105, 10.13], [9.41, 0.989, 6.318]], "N": [[8.559, 5.044, 10.352], [1.135, 2.8, 8.683], [7.721, 4.067, 1.972], [6.715, 3.325, 4.553], [5.927, 2.338, 7.133], [7.675, 10.164, 0.282], [3.693, 2.612, 2.686], [7.217, 2.471, 9.987]], "O": [[10.093, 0.036, 4.606], [6.079, 1.182, 1.871], [5.322, 1.104, 4.41], [1.864, 1.823, 0.705], [7.62, 0.815, 5.463], [4.767, 4.966, 3.317], [0.915, 0.787, 6.805], [3.424, 9.179, 10.361], [1.902, 5.204, 7.045], [1.913, 5.143, 9.627], [9.87, 2.843, 0.552], [6.734, 6.799, 0.708], [3.107, 2.401, 6.869], [3.336, 9.566, 5.658], [4.125, 6.513, 9.728], [0.261, 6.686, 3.83], [2.581, 6.48, 4.768], [6.259, 5.971, 5.15], [8.651, 6.604, 2.324], [1.151, 7.834, 6.639], [4.704, 9.362, 8.017], [8.04, 6.944, 8.522], [9.705, 0.214, 2.022], [8.244, 7.509, 4.731], [2.111, 4.808, 2.864], [5.883, 8.322, 6.056], [10.077, 5.121, 8.192], [5.187, 0.667, 9.876], [7.46, 4.416, 8.033], [6.059, 8.174, 3.445], [10.355, 0.591, 9.921], [1.259, 1.523, 3.204], [9.124, 2.288, 3.553], [3.699, 7.226, 6.898], [2.777, 0.604, 8.689], [2.269, 7.29, 2.146], [4.572, 4.293, 5.965], [3.569, 0.264, 2.401], [3.859, 4.481, 0.853], [9.762, 8.617, 0.211], [8.877, 4.876, 4.29], [8.657, 2.085, 7.669], [4.268, 4.1, 8.618]], "Si": [[7.785, 5.716, 1.27], [6.561, 7.519, 4.792], [6.56, 0.985, 0.221], [7.328, 2.736, 8.195], [2.219, 6.694, 6.345], [3.564, 5.045, 9.825], [9.143, 6.418, 3.851], [0.569, 2.057, 10.166], [1.795, 6.363, 3.351], [9.373, 10.162, 0.452], [1.96, 1.598, 7.708], [1.113, 4.518, 8.315], [4.78, 1.318, 2.888], [4.325, 8.744, 6.551], [10.197, 1.038, 3.354], [8.344, 3.444, 0.458], [3.579, 4.256, 2.433], [8.126, 3.606, 3.575], [4.004, 10.163, 9.27], [4.442, 3.23, 7.211], [8.58, 5.449, 8.72], [6.417, 1.848, 5.472], [5.553, 4.591, 4.704], [2.484, 1.517, 2.163]], "Sr": [[7.614, 9.994, 3.36], [4.587, 7.797, 1.53], [5.726, 6.325, 7.912], [1.539, 7.73, 10.244]]}}, "run_times": ["a learned potential's quench at 7 K/ps in LAMMPS, 4 melts to a run, 4 runs (398 to 401 atoms): 4,617 to 4,761 s each on 4 vCPUs (AMD EPYC).", "a learned potential's quench of 6 small cells in LAMMPS (77 atoms): 247 s on 4 vCPUs (AMD EPYC).", "r²SCAN relaxation, 6 runs (77 to 82 atoms): 56 to 73 s each on 16 vCPUs (Intel Xeon).", "r²SCAN single point, 6 runs (77 to 82 atoms): 7 to 16 s each on 16 vCPUs (AMD EPYC, Intel Xeon).", "HSE06 single point, 6 runs (77 to 82 atoms): 19 to 63 s each on 16 vCPUs (Intel Xeon)."]}